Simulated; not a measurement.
{"formula": "Pa2CmO6", "space_group": "P-3m1", "property": "magnetic ordering temperature, exchange couplings and magnons", "method": {"name": "r²SCAN linear response, with a classical Monte Carlo", "program": "The DFT code and UppASD 6.0.2", "known_error": "Our tests had too few crystals with such spins to give its error, but a weak ferromagnet's temperature can be over ten times too high."}, "notes": ["These values belong to the calculated collinear order, which may well not be the real one, and another order would have others.", "Because of the f moments of Cm and Pa, none of the figures below is given as a value.", "The spins are turned slightly, with all the electrons free to relax, and the energy is mapped on E = −Σ J e·e over pairs of unit vectors, so a positive J favours parallel spins.", "The response is on a k-mesh of 432 points, with 192 empty bands and a smearing of 0.1 eV.", "The Curie–Weiss temperature is much rougher than an ordering temperature, and can have the wrong sign where couplings compete.", "The remaining notes are on the crystal's structure and ground state.", "Nearly all the compounds of Cm from which the hull is built are copies of like elements' compounds, so a missing competing phase is likelier than usual.", "Few compounds of Pa have been made, so a missing competing phase is likelier than usual.", "A partly filled 5f shell has several states in r²SCAN, and a calculation can end in one that is up to 0.1 eV per atom above the lowest, with another gap and another ranking of the magnetic orders.", "r²SCAN can give a metal moments that are too large, or that the real one lacks, and can choose the wrong order."], "caution": "Some of these results are doubtful; see the notes after them.", "structure": {"cell": {"a": 3.89, "c": 9.399}, "sites": [["Pa", "2d", "1/3", "2/3", 0.3317], ["Cm", "1a", 0, 0, 0], ["O", "2c", 0, 0, 0.2664], ["O", "2d", "1/3", "2/3", 0.0996], ["O", "2d", "1/3", "2/3", 0.5816]], "relaxed_in": "r²SCAN", "starting_structure": "a guess, made by putting other elements into another crystal's structure, with its cell estimated from like compounds, by learned potentials and a fit to DFT's volumes"}, "values": {"curie_temperature_K": null}, "ground_state": {"method": "r²SCAN", "program": "dft", "energy_above_hull_meV_per_atom": 6, "magnetic_order": "ferrimagnetic"}, "notes_on_the_results": {"notes": ["An oxide or a halide without a gap is often a false metal, whose couplings can be far from the real crystal's.", "In this calculation it is a metal. Its spins are Pa 0.50 and Cm 6.96 μB, with what they induce around them. Spin–orbit coupling is left out, and the functional describes the f moments of Cm and Pa badly, so what follows may be far from the truth.", "The chief couplings in meV, each with the first atom's number of such neighbours and how their spins lie: Pa–Cm −0.9 (2 at 3.84 Å, half opposed), +0.5 (1 at 3.84 Å, half opposed), −0.36 (2 at 5.47 Å, half opposed), −0.04 (1 at 5.47 Å, half opposed); Pa–Pa +20.3 (2 at 3.89 Å, parallel), +2.9 (7 at 3.89 Å, parallel), −0.8 to +0.2 (12 at 6.73 Å, parallel); Cm–Cm −2.5 (6 at 3.89 Å, 67% opposed).", "All of one atom's couplings add up to: Pa +55.8, Cm +4.58 meV. In such a sum each counts as positive where it favours this order. The model fades them out between 7 and 14 Å, and each sum is of the faded ones, though the chief couplings are given whole. Pairs that the crystal's symmetry relates have different couplings in this order, which no Heisenberg model on a rigid lattice would give. One cause may be that the order strains the cell, so that the pairs' lengths differ from those listed by up to 0.02 Å. The couplings are therefore averaged, and then add up to: Pa +55.6, Cm +5.07 meV. In the model, parallel spins lie 5.4 meV per spin above this order, with the structure held.", "Cooled in UppASD, the model ends in a spiral or canted state, 0.68 meV per spin below this order. That gain is 3.4% of the cooled state's energy. In that state the Cm–Cm pairs at 3.89 Å that are parallel in this order have a mean cosine of −0.21, and the Cm–Cm pairs at 3.89 Å that are opposed in this order have a mean cosine of −0.46. That is for the averaged couplings. With those that were calculated, a small turn lowers this order's energy markedly, so a canted state or another order may lie lower.", "In a classical Monte Carlo (UppASD) the cooled state orders at 105 K, against 216 K in mean field. That state isn't the collinear order that was calculated. Pairs with the small moments of Pa carry 91% of the couplings. Such moments change their size as they turn, which the model leaves out, so the temperatures are rough. The Curie–Weiss temperature is −59 K. In a ferrimagnet the Curie–Weiss temperature describes only the susceptibility far above the transition, and says little about the transition itself.", "The remaining notes are on the crystal's structure and ground state.", "The ground state's moments on protactinium are the spins alone, without the orbital moments that spin–orbit coupling brings. The real moments on protactinium, and their order, may be quite different, or they may vanish.", "A distortion to a lower symmetry strains the crystal by up to 0.5% and shifts atoms by up to 0.01 Å, which is averaged out in the structure that is given.", "r²SCAN puts the filled 5f levels of protactinium too high and the empty ones too low, which can close a gap, and then makes its magnetic order unreliable. Such salts are usually insulators, so the real crystal may well have a gap.", "Spin–orbit coupling takes the ground state's density of states at the Fermi level from 0.32 to 0.48 per eV per atom."]}, "run_times": {"this_property": ["r²SCAN single point (18 atoms, 60 k-points, spin-polarised, light settings): 1.9 min on 4 vCPUs (Intel Xeon).", "r²SCAN single point with exchange couplings (18 atoms, 432 k-points, spin-polarised): 2.0 h on 32 vCPUs (Intel Xeon).", "UppASD, classical Heisenberg Monte Carlo temperature scan with the model's ground state (6 spins and 904 couplings per cell, supercells of some thousands of spins): 50 s on 16 vCPUs (AMD EPYC).", "Together these used 66 vCPU-hours."]}}